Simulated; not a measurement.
{"formula": "Ca3In2P4", "space_group": "C2/c", "property": "effective masses", "method": {"name": "r²SCAN without spin–orbit coupling or phonons, as the bare bands' conductivity masses, averaged over each edge's carriers at 300 K", "program": "The DFT code and BoltzTraP2 26.3.1", "known_error": "In our tests against HSE06 with spin–orbit coupling, r²SCAN's mean masses were 8% off for the electrons of 12 semiconductors and 13% off for the holes of nine, which were mostly too light."}, "notes": ["A carrier's mass is the harmonic mean over directions.", "The distance to the next band is the least at one k-point, among the states within 0.1 eV of the edge.", "Coordinates of k are in the reciprocal axes of the conventional cell.", "The remaining notes are on the crystal's structure and ground state.", "The gap in r²SCAN is typically 20 to 30% too narrow, by our tests."], "caution": "The crystal's structure or ground state is in some doubt; see the notes after the results.", "structure": {"cell": {"a": 12.874, "b": 10.026, "c": 7.003, "beta": 90.99}, "sites": [["Ca", "4e", 0, 0.0962, 0.25], ["Ca", "8f", 0.1222, 0.3769, 0.0237], ["In", "8f", 0.1952, 0.1245, 0.5985], ["P", "8f", 0.1073, 0.3346, 0.4515], ["P", "8f", 0.1455, 0.0976, 0.9455]], "relaxed_in": "r²SCAN", "starting_structure": "a guess, made by putting other elements into another crystal's structure, and relaxing or resizing it with learned potentials"}, "values": {"electron_mass_mₑ": 0.85, "electron_masses_by_direction_mₑ": {"at 2° from c": 0.5, "along b": 0.92, "at 2° from the normal to the bc plane": 2.2}, "electron_density_of_states_mass_mₑ": 2.3, "effective_density_of_conduction_states_at_300_K_per_cm3": 8.6e+19, "conduction_bottom_at": "near k = (0.07, 0.5, 0.32)", "distance_to_the_next_conduction_band_eV": 0.09, "hole_mass_mₑ": 0.38, "hole_masses_by_direction_mₑ": {"at 5° from [101]": 0.2, "along b": 0.57, "at 23° from c": 0.8}, "hole_density_of_states_mass_mₑ": 0.41, "effective_density_of_valence_states_at_300_K_per_cm3": 6.7e+18, "valence_top_at": "Γ", "distance_to_the_next_valence_band_eV": 0.3}, "ground_state": {"method": "r²SCAN", "program": "dft", "energy_above_hull_meV_per_atom": 44, "magnetic_order": "none"}, "notes_on_the_results": {"notes": ["The remaining notes are on the crystal's structure and ground state.", "The crystal lies 44 meV per atom above another structure of this formula, one built by analogy with a form of Ca₃In₂As₄, in space group Pnnm."]}, "run_times": {"this_property": ["r²SCAN single point with band energies, 6 runs (18 atoms, 24 k-points): from 10 s (bands at 39 k-points) to 37 s (bands at 320 k-points) on 16 vCPUs (AMD EPYC), summing to 2.4 min.", "r²SCAN single point with band energies (18 atoms, 24 k-points, bands at 1 k-point): 12 s on 4 vCPUs (AMD EPYC).", "BoltzTraP2, band interpolation and Boltzmann transport (18 atoms, 6 bands, 763 irreducible k-points): 24 s on 4 vCPUs (Intel Xeon).", "Together these used 41 vCPU-minutes."]}}